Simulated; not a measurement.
{"formula": "BaY5Bi6", "space_group": "C2/m", "property": "Bader charges", "method": {"name": "r²SCAN+rVV10, with Bader's analysis of the density", "program": "our DFT code", "known_error": "In our tests on over 100 crystals, our DFT code's and VASP's mean charges of an element differed by 0.01 e in the median, and by about 0.3 e at most, in perchlorates, where our DFT code's match a calculation with all the electrons."}, "notes": ["A Bader charge is not an oxidation state: in a salt it's usually smaller, and in an alloy it also counts how the atoms share the space.", "Our own script averages the atoms' charges, and gives any maximum of the density on a bond between two like atoms of a non-metal or metalloid to those atoms.", "Electrons between the atoms, as in an electride, count as an atom's unless the density has a maximum there.", "The values leave out spin–orbit coupling."], "structure": {"cell": {"a": 7.86, "b": 13.627, "c": 7.871, "beta": 109.64}, "sites": [["Ba", "2a", 0, 0, 0], ["Y", "2d", 0, 0.5, 0.5], ["Y", "4g", 0, 0.3313, 0], ["Y", "4h", 0, 0.1597, 0.5], ["Bi", "4i", 0.2657, 0, 0.7443], ["Bi", "8j", 0.2369, 0.3246, 0.7383]], "relaxed_in": "r²SCAN+rVV10", "starting_structure": "a guess, made by putting other elements into a known structure and scaling its cell"}, "values": {"mean_charges_e": {"Ba": 1.22, "Y": 1.7, "Bi": -1.62}, "mean_basin_volumes_Å3": {"Ba": 26.9, "Y": 18.1, "Bi": 46.6}}, "ground_state": {"method": "r²SCAN+rVV10", "program": "our DFT code", "energy_above_hull_meV_per_atom": 57, "magnetic_order": "none"}, "run_times": {"this_property": ["Our DFT code, r²SCAN+rVV10 single point with Bader charges (12 atoms, 294 k-points): 26 s on 16 vCPUs (AMD EPYC)."]}}